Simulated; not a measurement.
{"formula": "Hf3Zr2Ge4", "space_group": "P2_1/c", "property": "Bader charges", "method": {"name": "r²SCAN, with Bader's analysis of the density", "program": "our DFT code", "known_error": "In our tests on over 100 crystals, our DFT code's and VASP's mean charges of an element differed by 0.01 e in the median, and by about 0.3 e at most, in perchlorates, where our DFT code's match a calculation with all the electrons."}, "notes": ["Sites are numbered by element in the order of the structure's list, and are given only where an element's atoms differ by 0.05 e or more.", "A Bader charge is not an oxidation state: in a salt it's usually smaller, and in an alloy it also counts how the atoms share the space.", "Our own script averages the atoms' charges, and gives any maximum of the density on a bond between two like atoms of a non-metal or metalloid to those atoms.", "Electrons between the atoms, as in an electride, count as an atom's unless the density has a maximum there.", "The values leave out spin–orbit coupling."], "structure": {"cell": {"a": 7.19, "b": 7.182, "c": 6.98, "beta": 109.93}, "sites": [["Hf", "2a", 0, 0, 0], ["Hf", "4e", 0.2523, 0.1759, 0.7562], ["Zr", "4e", 0.3117, 0.6724, 0.9414], ["Ge", "4e", 0.0156, 0.6326, 0.1359], ["Ge", "4e", 0.42, 0.0313, 0.1553]], "relaxed_in": "r²SCAN", "starting_structure": "a guess, made by putting other elements into another crystal's structure, and relaxing or resizing it with learned potentials"}, "values": {"mean_charges_e": {"Hf": 1.26, "Zr": 1.37, "Ge": -1.63}, "charges_of_unlike_sites_e": {"Hf1": 1.15, "Hf2": 1.31, "Ge1": -1.6, "Ge2": -1.65}, "mean_basin_volumes_Å3": {"Hf": 15.1, "Zr": 16.3, "Ge": 22.9}}, "ground_state": {"method": "r²SCAN", "program": "our DFT code", "energy_above_hull_meV_per_atom": 0, "magnetic_order": "none"}, "run_times": {"this_property": ["Our DFT code, r²SCAN single point with Bader charges (18 atoms, 280 k-points): 33 s on 16 vCPUs (AMD EPYC)."]}}